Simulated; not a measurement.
{"formula": "K3Os2P3", "space_group": "P2_1/m", "property": "orbital make-up of the electronic states", "method": {"name": "r²SCAN, with Löwdin's projections of the states", "program": "our DFT code", "known_error": "In our tests on 61 crystals, our DFT code and VASP agreed within 0.05 eV on a centre and 1 point on a share nine times in ten, but another choice of orbitals often changes a share by 10 to 60% of itself, and typically moves a centre by 0.1 eV, or by 0.3 for an early metal's d and 0.7 for a metal's p."}, "notes": ["Our DFT code projects the states on free atoms' orbitals, made orthogonal by Löwdin's method, and our own script averages over energy, so counts and shares are approximate.", "A shell's centre is the mean energy of the middle 80% of its filled states, over all its element's atoms, and its marks are the means around their 10% and 90% points. Its count includes its share of the bonds, so a formally empty shell has one too.", "Energies are from the Fermi level, and states are counted down to −12 eV, or −17 for K 3p and P 3p. A shell may have gaps between its marks, so its centre is a mean and needn't be a level. Weight in a distant band can pull a mark far out, and the centre too.", "Densities of states are of both spins, and are converged to about 5%, except beside narrow peaks and in dips. Those at the Fermi level are averaged over about 0.1 eV, so beside a steep edge they take in its tail.", "The empty d shell of K isn't projected on, though those of Ca, Sr and Ba are. So the other atoms' figures take in part of that weight, and can read up to about a fifth higher than they would beside one of those three.", "The rest of the states lies in shells that aren't named, such as most elements' outer s, or in no orbital, as between the atoms. Most metals' empty p shells aren't projected on, so their neighbours' counts and shares take in part of that weight.", "These states are calculated without spin–orbit coupling, which would split Os 5d."], "values": {"filled_shells": {"K 3p": {"electrons_per_atom": 6.0, "centre_eV": -15.54, "lower_mark_eV": -15.9, "upper_mark_eV": -15.3}, "Os 5d": {"electrons_per_atom": 7.2, "centre_eV": -3.29, "lower_mark_eV": -6.6, "upper_mark_eV": -0.8}, "P 3p": {"electrons_per_atom": 3.9, "centre_eV": -3.81, "lower_mark_eV": -5.9, "upper_mark_eV": -1.2}}, "states_at_the_fermi_level_per_eV_per_atom": 0.62, "mean_states_per_eV_per_atom_in_ranges_from_the_fermi_level": {"−1.5 to 0 eV": 0.49, "−0.3 to 0 eV": 0.45, "0 to 0.3 eV": 0.36, "0 to 1.5 eV": 0.4}, "shares_at_the_fermi_level_percent": {"P 3p": 43, "Os 5d": 41, "the rest": 16}, "states_at_the_fermi_level_per_eV_per_atom_of_its_element": {"Os 5d": 1.02, "P 3p": 0.71}}, "structure": {"cell": {"a": 7.219, "b": 5.711, "c": 9.748, "beta": 109.01}, "sites": [["K", "2e", 0.0372, 0.25, 0.1506], ["K", "2e", 0.3525, 0.25, 0.9387], ["K", "2e", 0.959, 0.25, 0.5886], ["Os", "4f", 0.4862, 0.5002, 0.3507], ["P", "2e", 0.3234, 0.25, 0.4658], ["P", "2e", 0.6638, 0.25, 0.2621], ["P", "2e", 0.716, 0.25, 0.8156]], "relaxed_in": "r²SCAN", "starting_structure": "a guess, made by putting other elements into another crystal's structure, and relaxing or resizing it with learned potentials"}, "ground_state": {"method": "r²SCAN", "program": "our DFT code", "energy_above_hull_meV_per_atom": 0, "magnetic_order": "none"}, "notes_on_the_results": {"notes": ["Within 1.5 eV of the Fermi level the density of states, per eV and atom and averaged over about 0.1 eV, is highest (0.96) at −1.05 eV. It stays above half of that from −1.23 to −0.88 eV. Within 1.5 eV of the Fermi level it is lowest (0.19) at +0.25 eV."]}, "run_times": {"this_property": ["Our DFT code, r²SCAN single point with density of states (16 atoms, 120 k-points, 840-point k-mesh for the density of states): 66 s on 16 vCPUs (Intel Xeon)."]}}